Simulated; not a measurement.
{"series": "The 180° wall on (21-30), an IDB* with a kink every 2½ cells, whose step moves those kinks, in AlN, with C in place of N, with a charge of −1, at (0.667, 0.333, 0) of the non-polar parent's cell", "what_changes": "the biaxial strain", "about": "These values are gathered from the members' own records, and the series may have further members that aren't given here. A pair of members is compared in the methods that have both. The methods disagree on it if two put it in opposite orders, each by more than any stated margin, and it's otherwise too close to tell if one is within that margin. Signs are counted likewise. A percentage is null where the mean size is within the margin. Agreement between methods doesn't show that they're right.", "quantities": [{"quantity": "the defect's binding energy to the wall, in eV", "methods_and_checks": ["Plane-wave PAW DFT at 0 K in the DFT code. The structures are r²SCAN+rVV10's, and the other methods are single points on those, scaled to their own lattices. No measured binding energy was found. In cells of 1.5 to 2.25 times the area, those of 54 cases in wurtzites changed on average by 7% of their mean size (one more took another form), three in PbTiO₃ by 27% and nine in HfO₂ by 23%."], "members": [{"member": "−2%", "r²SCAN+rVV10": 0.015, "r²SCAN": 0.015, "PBEsol": 0.008, "LDA": 0.01, "HSE06": 0.011}, {"member": "0%", "r²SCAN+rVV10": 0.014, "r²SCAN": 0.014, "PBEsol": 0.008, "LDA": 0.01, "HSE06": 0.01}, {"member": "+2%", "r²SCAN+rVV10": 0.014, "r²SCAN": 0.013, "PBEsol": 0.01, "LDA": 0.013, "HSE06": 0.011}, {"member": "+4%", "r²SCAN+rVV10": 0.057, "r²SCAN": 0.05, "PBEsol": 0.062, "LDA": 0.067, "HSE06": 0.051}], "agreement": {"margin": 0.02, "all methods": {"on_each_member's_sign": {"agree": 1, "disagree": 0, "too_close_to_tell": 3}, "on_each_pair's_order": {"agree": 3, "disagree": 0, "too_close_to_tell": 3}}, "r²SCAN against r²SCAN+rVV10": {"on_each_member's_sign": {"agree": 1, "disagree": 0, "too_close_to_tell": 3}, "on_each_pair's_order": {"agree": 3, "disagree": 0, "too_close_to_tell": 3}, "mean_difference": -0.002, "mean_absolute_difference_as_percent_of_the_mean_size": 8.0, "mean_absolute_difference_in_changes_between_members_as_percent_of_their_mean_size": 16.9}, "PBEsol against r²SCAN+rVV10": {"on_each_member's_sign": {"agree": 1, "disagree": 0, "too_close_to_tell": 3}, "on_each_pair's_order": {"agree": 3, "disagree": 0, "too_close_to_tell": 3}, "mean_difference": -0.003, "mean_absolute_difference_as_percent_of_the_mean_size": 22.0, "mean_absolute_difference_in_changes_between_members_as_percent_of_their_mean_size": 29.2}, "LDA against r²SCAN+rVV10": {"on_each_member's_sign": {"agree": 1, "disagree": 0, "too_close_to_tell": 3}, "on_each_pair's_order": {"agree": 3, "disagree": 0, "too_close_to_tell": 3}, "mean_difference": 0.0, "mean_absolute_difference_as_percent_of_the_mean_size": 20.0, "mean_absolute_difference_in_changes_between_members_as_percent_of_their_mean_size": 36.9}, "HSE06 against r²SCAN+rVV10": {"on_each_member's_sign": {"agree": 1, "disagree": 0, "too_close_to_tell": 3}, "on_each_pair's_order": {"agree": 3, "disagree": 0, "too_close_to_tell": 3}, "mean_difference": -0.00425, "mean_absolute_difference_as_percent_of_the_mean_size": 17.0, "mean_absolute_difference_in_changes_between_members_as_percent_of_their_mean_size": 6.9}}}, {"quantity": "the barrier of the step through the defect, as the mean of its two directions, less the clean wall's, in eV", "methods_and_checks": ["Plane-wave PAW DFT at 0 K in the DFT code. The structures are r²SCAN+rVV10's, and the other methods are single points on those, scaled to their own lattices. These barriers are for a periodic cell, and none has been checked against a measurement. In AlN eight defects' effects on one changed by 100% of their mean size, on average, in a cell of twice the area."], "members": [{"member": "−2%", "r²SCAN+rVV10": -0.143, "r²SCAN": -0.138, "PBEsol": -0.141, "LDA": -0.146, "HSE06": -0.141}, {"member": "0%", "r²SCAN+rVV10": -0.149, "r²SCAN": -0.142, "PBEsol": -0.147, "LDA": -0.152, "HSE06": -0.146}, {"member": "+2%", "r²SCAN+rVV10": -0.16, "r²SCAN": -0.154, "PBEsol": -0.154, "LDA": -0.159, "HSE06": -0.155}, {"member": "+4%", "r²SCAN+rVV10": -0.158, "r²SCAN": -0.156, "PBEsol": -0.147, "LDA": -0.151, "HSE06": -0.155}], "agreement": {"margin": 0.02, "all methods": {"on_each_member's_sign": {"agree": 4, "disagree": 0}, "on_each_pair's_order": {"agree": 0, "disagree": 0, "too_close_to_tell": 6}}, "r²SCAN against r²SCAN+rVV10": {"on_each_member's_sign": {"agree": 4, "disagree": 0}, "on_each_pair's_order": {"agree": 0, "disagree": 0, "too_close_to_tell": 6}, "mean_difference": 0.005, "mean_absolute_difference_as_percent_of_the_mean_size": 3.3, "mean_absolute_difference_in_changes_between_members_as_percent_of_their_mean_size": null}, "PBEsol against r²SCAN+rVV10": {"on_each_member's_sign": {"agree": 4, "disagree": 0}, "on_each_pair's_order": {"agree": 0, "disagree": 0, "too_close_to_tell": 6}, "mean_difference": 0.00525, "mean_absolute_difference_as_percent_of_the_mean_size": 3.4, "mean_absolute_difference_in_changes_between_members_as_percent_of_their_mean_size": null}, "LDA against r²SCAN+rVV10": {"on_each_member's_sign": {"agree": 4, "disagree": 0}, "on_each_pair's_order": {"agree": 0, "disagree": 0, "too_close_to_tell": 6}, "mean_difference": 0.0005, "mean_absolute_difference_as_percent_of_the_mean_size": 2.3, "mean_absolute_difference_in_changes_between_members_as_percent_of_their_mean_size": null}, "HSE06 against r²SCAN+rVV10": {"on_each_member's_sign": {"agree": 4, "disagree": 0}, "on_each_pair's_order": {"agree": 0, "disagree": 0, "too_close_to_tell": 6}, "mean_difference": 0.00325, "mean_absolute_difference_as_percent_of_the_mean_size": 2.1, "mean_absolute_difference_in_changes_between_members_as_percent_of_their_mean_size": null}}}, {"quantity": "the highest climb to pass the defect, in the harder direction, less the clean wall's barrier, in eV", "methods_and_checks": ["Plane-wave PAW DFT at 0 K in the DFT code. The structures are r²SCAN+rVV10's, and the other methods are single points on those, scaled to their own lattices. These barriers are for a periodic cell, and none has been checked against a measurement. In AlN eight defects' effects on one changed by 100% of their mean size, on average, in a cell of twice the area."], "members": [{"member": "−2%", "r²SCAN+rVV10": 0.138, "r²SCAN": 0.143, "PBEsol": 0.126, "LDA": 0.128, "HSE06": 0.142}, {"member": "0%", "r²SCAN+rVV10": 0.083, "r²SCAN": 0.088, "PBEsol": 0.072, "LDA": 0.072, "HSE06": 0.086}, {"member": "+2%", "r²SCAN+rVV10": 0.039, "r²SCAN": 0.039, "PBEsol": 0.035, "LDA": 0.038, "HSE06": 0.037}, {"member": "+4%", "r²SCAN+rVV10": 0.075, "r²SCAN": 0.068, "PBEsol": 0.078, "LDA": 0.083, "HSE06": 0.069}], "agreement": {"margin": 0.02, "all methods": {"on_each_member's_sign": {"agree": 4, "disagree": 0}, "on_each_pair's_order": {"agree": 5, "disagree": 0, "too_close_to_tell": 1}}, "r²SCAN against r²SCAN+rVV10": {"on_each_member's_sign": {"agree": 4, "disagree": 0}, "on_each_pair's_order": {"agree": 5, "disagree": 0, "too_close_to_tell": 1}, "mean_difference": 0.00075, "mean_absolute_difference_as_percent_of_the_mean_size": 5.1, "mean_absolute_difference_in_changes_between_members_as_percent_of_their_mean_size": 13.4}, "PBEsol against r²SCAN+rVV10": {"on_each_member's_sign": {"agree": 4, "disagree": 0}, "on_each_pair's_order": {"agree": 5, "disagree": 0, "too_close_to_tell": 1}, "mean_difference": -0.006, "mean_absolute_difference_as_percent_of_the_mean_size": 9.0, "mean_absolute_difference_in_changes_between_members_as_percent_of_their_mean_size": 17.0}, "LDA against r²SCAN+rVV10": {"on_each_member's_sign": {"agree": 4, "disagree": 0}, "on_each_pair's_order": {"agree": 5, "disagree": 0, "too_close_to_tell": 1}, "mean_difference": -0.0035, "mean_absolute_difference_as_percent_of_the_mean_size": 9.0, "mean_absolute_difference_in_changes_between_members_as_percent_of_their_mean_size": 21.6}, "HSE06 against r²SCAN+rVV10": {"on_each_member's_sign": {"agree": 4, "disagree": 0}, "on_each_pair's_order": {"agree": 5, "disagree": 0, "too_close_to_tell": 1}, "mean_difference": -0.00025, "mean_absolute_difference_as_percent_of_the_mean_size": 4.5, "mean_absolute_difference_in_changes_between_members_as_percent_of_their_mean_size": 11.5}}}]}